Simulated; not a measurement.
{"material": "Fm-3m AcH₂(111) on Pmn2₁ Cu₂MgSiS₄(010)", "family": "metals on semiconductors and insulators", "design": {"substrate": "Cu2MgSiS4", "film": "AcH2", "fit": 1}, "method": "One abrupt interface between two stoichiometric slabs in vacuum, at 0 K, with the film strained to the substrate. Indices are on the axes of each space group's standard setting. Each crystal was relaxed beforehand in r²SCAN+rVV10 in VASP. The learned potential PET-MAD ranked its faces and endings, and with D3 chose the arrangement, and but for magnetic metals and some other magnets set the film's thinning and inner displacements and each slab's far face, which DFT holds as they are. r²SCAN+rVV10 in our DFT code (PAW, 480 eV, dipole correction) relaxed up to 6 Å on each side of the interface, and the same atoms of each slab alone, for up to three pairs of endings. The values are those of the pair with the highest work of separation less the cost of its two cuts, which is the potential's less what the bare slabs gain in DFT. Band edges are those of the unstrained bulk crystals in HSE06, plus any spin–orbit shift from r²SCAN in VASP, lined up by the atoms' potentials in each slab's middle, and followed to the interface along any field there.", "check_against_measurements": {"summary": "The barriers were compared with published measurements on 249 pairs, whatever face was measured and with a pair's two barriers related by its measured gap, and were 0.45 eV off for electrons and 0.53 for holes (root mean square), with the largest misses on wide gaps. Their differences between two substrates under one metal beat predicting none, though for electrons only narrowly without the gaps of over 5 eV, but those between two metals on one substrate didn't: they were 0.44 eV off against 0.38, though 70% of those measured at 0.2 eV or more had the right sign. The works were compared with those of 62 pairs, mostly from liquid drops on ceramics or glass and then raised by 28% (the median by which the solid metals' calculated surface energies exceed their liquids' measured surface tensions), and were 0.76 J/m² too high on average, most of all on nitrides, SiC and diamond, and their differences were worse than predicting none (1.04 against 0.54 J/m²). The dipole is unchecked. Where two metals' barriers were calculated to differ by 0.65 eV or more, the measured difference was typically a third of that, so a ranking of metals is the calculation's, and may not hold in real contacts. The 25 electron barriers that were calculated at 0.6 eV or less, with 1.5 eV or more for holes, were 0.5 eV too low on average. About a fifth of the library was added after this comparison: most of its magnets, ordered alloys and semimetals, every crystal of over 24 atoms, and those with Pr, Nd or a noble gas. Eleven electron barriers with those metals, seven of them Cr's, were then 0.77 eV off, or 0.43 without Cr on BN, which was 2.2 eV too low. Three more were stopped unfinished.", "properties": {"electron barrier": {"bar": "missed, with an error in a change of substrate of 0.63 eV, against a bar of 0.40 and 1.31 for predicting no change", "least_change_taken_as_resolved": "0.65 eV"}, "hole barrier": {"bar": "missed, with an error in a change of substrate of 0.80 eV, against a bar of 0.40 and 1.71 for predicting no change", "least_change_taken_as_resolved": "0.8 eV"}}, "failed": {"a barrier's change between two metals on one substrate": "an error of 0.44 eV, against a bar of 0.40 and 0.38 for predicting no change", "work of separation": "an error in a change of 1.04 J/m², against a bar of 0.45 and 0.54 for predicting no change"}}, "known_limit": "Against measurements of liquid metals on crystals with a gap, this method's works of separation did worse than predicting no change. They are those of ideal, clean faces, and can be many times the measured ones, above all on diamond, SiC and nitrides.", "warnings": ["Nothing tests how far the two crystals would react in time, or whether this interface could be grown. Other faces, endings or oxygen contents can give very different values."], "caution": "Some of these results are doubtful; see the notes after them.", "substrate": {"formula": "Cu2MgSiS4", "space_group": "Pmn2_1", "lattice_lengths_A": [7.507, 6.385, 6.154], "face": "(010)", "cells_in_the_ending": 1, "outer_planes_before_relaxing": "Cu₂S₂, MgSiS at 1.0 Å, S at 1.3 Å", "on_the_relaxed_bare_face": "each element's outermost atom lies at a depth of 0.0 Å for S, 0.7 Å for Cu, 1.0 Å for Si and 1.2 Å for Mg", "hse06_gap_eV": 3.11, "r2scan_rvv10_gap_without_spin_orbit_coupling_eV": 2.24, "spin_orbit_coupling_included": true, "bare_ionisation_energy_eV": 6.01, "bare_electron_affinity_eV": 2.91}, "film": {"formula": "AcH2", "space_group": "Fm-3m", "lattice_lengths_A": [5.901, 5.901, 5.901], "face": "(111)", "cells_in_the_ending": 1, "outer_planes_before_relaxing": "H, Ac at 0.9 Å, H at 1.7 Å", "on_the_relaxed_bare_face": "each element's outermost atom lies at a depth of 0.0 Å for H and 0.9 Å for Ac", "note": "The lattice lengths are the unstrained crystal's, and the bare levels the strained film's.", "bare_work_function_eV": 2.29}, "fit": "6 cells of AcH₂(111) on 2 of Cu₂MgSiS₄(010), with [1-21] along [100], in 92.4 Å² and 168 atoms; the film is strained by +3.9% and −1.7% in the plane and −0.2% along its normal", "values": {"electron_barrier_eV": 0.64, "hole_barrier_eV": 2.47, "work_of_separation_J_per_m2": 0.97, "shortest_distance_across_A": 1.62, "interface_dipole_eV": -1.26}, "standard_errors": {}, "definitions": {"electron_barrier_eV": "The substrate's conduction edge less the Fermi level.", "hole_barrier_eV": "The Fermi level less the substrate's valence edge.", "work_of_separation_J_per_m2": "The energy to part the interface into two relaxed slabs, with the film still strained.", "shortest_distance_across_A": "The shortest distance between an atom of the substrate and one of the film.", "interface_dipole_eV": "How far joining raises the film's levels against the substrate's, from where a common vacuum level puts them."}, "search": ["the learned potential PET-MAD, with D3's dispersion, relaxed 32 placings, and has a work of separation of 1.09 J/m² for this one", "Cu₂MgSiS₄ ends, before relaxing and in one cell of its face, in Cu₂S₂, MgSiS at 1.0 Å, S at 1.3 Å", "AcH₂ ends, before relaxing and in one cell of its face, in H, Ac at 0.9 Å, H at 1.7 Å"], "other_endings": [], "bonding": "shortest distance across 1.62 Å (H–Cu, the film's atom first); contacts within 1.17 times their covalent radii and 0.7 Å of both atoms' shortest: H–Cu 2.2 per nm² at 1.62–1.63 Å, Ac–Cu 6.5 per nm² at 3.06–3.29 Å, Ac–S 10.8 per nm² at 3.13–3.67 Å, Ac–Si 1.1 per nm² at 3.65 Å, Ac–Mg 1.1 per nm² at 3.93 Å", "structure": {"cell_A": [[0.0, 7.507, 0.0], [-12.308, 0.0, 0.0], [0.0, 0.0, 44.8]], "symbols": "S S Cu Cu S Si Mg S S Mg Si S Cu Cu S S S S Cu Cu S Si Mg S S Mg Si S Cu Cu S S S S Cu Cu S Si Mg S S Mg Si S Cu Cu S S S S Cu Cu S Si Mg S S Mg Si S Cu Cu S S S S Cu Cu S Si Mg S S Mg Si S Cu Cu S S S S Cu Cu S Si Mg S S Mg Si S Cu Cu S S H Ac H H Ac H H Ac H H Ac H H Ac H H Ac H H Ac H H Ac H H Ac H H Ac H H Ac H H Ac H H Ac H H Ac H H Ac H H Ac H H Ac H H Ac H H Ac H H Ac H H Ac H H Ac H H Ac H H Ac H", "substrate_atoms": 96, "positions_from_the_learned_potential_A": [[-5.41, 1.72, 7.23], [-5.41, 5.78, 7.23], [-3.33, 1.86, 7.95], [-3.33, 5.64, 7.95], [-2.11, 7.5, 8.14], [-6.1, 7.51, 8.27], [-6.02, 3.75, 8.46], [-2.36, 3.75, 8.61], [-5.48, 0.0, 10.34], [-3.01, 0.0, 10.44], [-3.03, 3.75, 10.65], [-5.17, 3.75, 10.76], [-12.3, 1.83, 11.52], [-12.3, 5.68, 11.52], [-2.26, 2.02, 11.65], [-2.26, 5.49, 11.65], [-5.35, 1.72, 13.69], [-5.35, 5.79, 13.69], [-3.08, 1.9, 13.79], [-3.08, 5.61, 13.79], [-2.09, 0.0, 14.61], [-6.11, 0.0, 14.71], [-6.09, 3.75, 14.86], [-2.39, 3.75, 14.95], [-5.47, 0.0, 16.75], [-3.02, 0.0, 16.85], [-3.03, 3.75, 16.99], [-5.17, 3.75, 17.1], [-0.01, 1.86, 17.91], [-0.01, 5.65, 17.91], [-2.28, 2.03, 18.02], [-2.28, 5.47, 18.02], [-5.36, 1.69, 20.12], [-5.36, 5.79, 20.1], [-3.1, 1.89, 20.14], [-3.1, 5.65, 20.13], [-2.12, 0.01, 21.0], [-6.14, 7.48, 21.11], [-6.25, 3.75, 21.08], [-2.41, 3.78, 21.23], [-5.59, 7.47, 23.27], [-3.14, 0.05, 23.14], [-3.08, 3.78, 23.21], [-5.25, 3.75, 23.36], [-0.08, 1.74, 24.43], [-0.17, 5.73, 24.13], [-2.36, 2.09, 24.31], [-2.4, 5.49, 24.39], [-11.57, 1.72, 7.23], [-11.57, 5.78, 7.23], [-9.49, 1.86, 7.95], [-9.49, 5.64, 7.95], [-8.26, 7.5, 8.14], [-12.26, 7.51, 8.27], [-12.17, 3.75, 8.46], [-8.51, 3.75, 8.61], [-11.63, 0.0, 10.34], [-9.17, 0.0, 10.44], [-9.19, 3.75, 10.65], [-11.32, 3.75, 10.76], [-6.14, 1.83, 11.52], [-6.15, 5.68, 11.52], [-8.42, 2.02, 11.65], [-8.42, 5.49, 11.65], [-11.51, 1.72, 13.69], [-11.51, 5.79, 13.69], [-9.24, 1.9, 13.79], [-9.24, 5.61, 13.79], [-8.24, 0.0, 14.61], [-12.26, 0.0, 14.71], [-12.25, 3.75, 14.86], [-8.55, 3.75, 14.95], [-11.62, 0.0, 16.75], [-9.17, 0.0, 16.85], [-9.18, 3.75, 16.99], [-11.32, 3.75, 17.1], [-6.16, 1.86, 17.91], [-6.16, 5.65, 17.91], [-8.43, 2.03, 18.02], [-8.43, 5.47, 18.02], [-11.54, 1.73, 20.09], [-11.54, 5.79, 20.1], [-9.28, 1.87, 20.13], [-9.27, 5.58, 20.14], [-8.24, 7.48, 20.87], [-0.0, 0.01, 21.06], [-12.27, 3.76, 21.21], [-8.69, 3.72, 21.32], [-11.62, 0.02, 23.14], [-9.18, 0.06, 23.01], [-9.32, 3.78, 23.34], [-11.48, 3.74, 23.59], [-6.35, 1.95, 24.07], [-6.24, 5.53, 24.42], [-8.57, 2.0, 24.43], [-8.55, 5.55, 24.28], [-4.09, 6.18, 37.57], [-4.09, 3.69, 36.82], [-6.15, 4.97, 36.01], [-4.08, 3.7, 34.33], [-6.13, 4.99, 33.45], [-4.09, 6.29, 32.67], [-6.14, 4.97, 30.94], [-4.1, 6.27, 30.15], [-4.07, 3.81, 29.23], [-4.17, 6.32, 27.56], [-4.08, 3.77, 26.71], [-6.08, 5.27, 26.02], [-8.19, 6.18, 37.57], [-8.19, 3.69, 36.82], [-10.25, 4.97, 36.01], [-8.18, 3.7, 34.33], [-10.23, 4.99, 33.45], [-8.19, 6.29, 32.67], [-10.24, 4.97, 30.94], [-8.18, 6.26, 30.17], [-8.2, 3.81, 29.36], [-8.2, 6.28, 27.58], [-8.2, 3.86, 26.91], [-10.28, 5.11, 26.44], [-6.14, 2.43, 37.57], [-6.14, 7.44, 36.82], [-8.2, 1.22, 36.01], [-6.13, 7.45, 34.33], [-8.18, 1.23, 33.45], [-6.14, 2.54, 32.67], [-8.19, 1.22, 30.94], [-6.12, 2.55, 30.17], [-6.14, 0.07, 29.35], [-6.06, 2.65, 27.62], [-6.14, 0.18, 26.91], [-8.25, 1.37, 27.68], [-12.29, 6.18, 37.57], [-12.29, 3.69, 36.82], [-2.05, 4.97, 36.01], [-12.29, 3.7, 34.33], [-2.03, 4.99, 33.45], [-12.29, 6.29, 32.67], [-2.03, 4.97, 30.94], [-12.27, 6.3, 30.17], [-12.29, 3.83, 29.32], [-12.23, 6.41, 27.62], [-12.3, 3.93, 26.86], [-2.09, 5.1, 27.65], [-10.24, 2.43, 37.57], [-10.24, 7.44, 36.82], [-12.3, 1.22, 36.01], [-10.23, 7.45, 34.33], [-12.29, 1.23, 33.45], [-10.24, 2.54, 32.67], [-12.29, 1.22, 30.94], [-10.25, 2.51, 30.15], [-10.24, 0.06, 29.23], [-10.33, 2.59, 27.56], [-10.23, 0.03, 26.74], [-12.24, 1.45, 26.02], [-2.04, 2.43, 37.57], [-2.04, 7.44, 36.82], [-4.1, 1.22, 36.01], [-2.03, 7.45, 34.33], [-4.08, 1.23, 33.45], [-2.03, 2.54, 32.67], [-4.09, 1.22, 30.94], [-2.03, 2.5, 30.16], [-2.04, 0.05, 29.32], [-2.05, 2.49, 27.58], [-2.07, 0.08, 26.87], [-4.13, 1.31, 26.3]], "relaxed_positions_A": [[-5.41, 1.72, 7.23], [-5.41, 5.78, 7.23], [-3.33, 1.86, 7.95], [-3.33, 5.64, 7.95], [-2.11, 7.5, 8.14], [-6.1, 7.51, 8.27], [-6.02, 3.75, 8.46], [-2.36, 3.75, 8.61], [-5.48, 0.0, 10.34], [-3.01, 0.0, 10.44], [-3.03, 3.75, 10.65], [-5.17, 3.75, 10.76], [-12.3, 1.83, 11.52], [-12.3, 5.68, 11.52], [-2.26, 2.02, 11.65], [-2.26, 5.49, 11.65], [-5.35, 1.72, 13.69], [-5.35, 5.79, 13.69], [-3.08, 1.9, 13.79], [-3.08, 5.61, 13.79], [-2.09, 0.0, 14.61], [-6.11, 0.0, 14.71], [-6.09, 3.75, 14.86], [-2.39, 3.75, 14.95], [-5.47, 0.0, 16.75], [-3.02, 0.0, 16.85], [-3.03, 3.75, 16.99], [-5.17, 3.75, 17.1], [-0.01, 1.86, 17.91], [-0.01, 5.65, 17.91], [-2.28, 2.03, 18.02], [-2.28, 5.47, 18.02], [-5.38, 1.7, 20.11], [-5.38, 5.78, 20.1], [-3.12, 1.9, 20.17], [-3.12, 5.64, 20.16], [-2.13, 0.01, 21.0], [-6.13, 7.49, 21.17], [-6.22, 3.74, 21.2], [-2.38, 3.78, 21.27], [-5.59, 7.55, 23.28], [-3.14, -0.01, 23.22], [-3.06, 3.79, 23.28], [-5.19, 3.74, 23.39], [-0.03, 1.74, 24.44], [-0.01, 6.12, 24.77], [-2.32, 2.07, 24.35], [-2.33, 5.45, 24.45], [-11.57, 1.72, 7.23], [-11.57, 5.78, 7.23], [-9.49, 1.86, 7.95], [-9.49, 5.64, 7.95], [-8.26, 7.5, 8.14], [-12.26, 7.51, 8.27], [-12.17, 3.75, 8.46], [-8.51, 3.75, 8.61], [-11.63, 0.0, 10.34], [-9.17, 0.0, 10.44], [-9.19, 3.75, 10.65], [-11.32, 3.75, 10.76], [-6.14, 1.83, 11.52], [-6.15, 5.68, 11.52], [-8.42, 2.02, 11.65], [-8.42, 5.49, 11.65], [-11.51, 1.72, 13.69], [-11.51, 5.79, 13.69], [-9.24, 1.9, 13.79], [-9.24, 5.61, 13.79], [-8.24, 0.0, 14.61], [-12.26, 0.0, 14.71], [-12.25, 3.75, 14.86], [-8.55, 3.75, 14.95], [-11.62, 0.0, 16.75], [-9.17, 0.0, 16.85], [-9.18, 3.75, 16.99], [-11.32, 3.75, 17.1], [-6.16, 1.86, 17.91], [-6.16, 5.65, 17.91], [-8.43, 2.03, 18.02], [-8.43, 5.47, 18.02], [-11.55, 1.76, 20.06], [-11.55, 5.8, 20.07], [-9.28, 1.89, 20.15], [-9.28, 5.61, 20.16], [-8.25, 7.5, 20.91], [0.01, 0.03, 21.07], [-12.24, 3.78, 21.32], [-8.69, 3.75, 21.34], [-11.62, 0.03, 23.09], [-9.18, 0.03, 23.1], [-9.35, 3.76, 23.38], [-11.48, 3.83, 23.64], [-6.2, 2.18, 24.8], [-6.17, 5.56, 24.4], [-8.57, 2.04, 24.42], [-8.49, 5.5, 24.34], [-3.97, 6.11, 37.76], [-3.97, 3.61, 37.01], [-6.03, 4.9, 36.2], [-3.97, 3.63, 34.52], [-6.02, 4.91, 33.64], [-3.97, 6.22, 32.87], [-6.02, 4.9, 31.14], [-4.0, 6.19, 30.29], [-3.95, 3.72, 29.34], [-3.97, 6.3, 27.69], [-4.05, 3.66, 26.78], [-5.92, 5.3, 26.0], [-8.08, 6.11, 37.76], [-8.08, 3.61, 37.01], [-10.14, 4.9, 36.2], [-8.07, 3.63, 34.52], [-10.12, 4.91, 33.64], [-8.07, 6.22, 32.87], [-10.13, 4.9, 31.14], [-8.05, 6.19, 30.33], [-8.1, 3.74, 29.47], [-8.09, 6.23, 27.72], [-7.99, 3.76, 26.97], [-10.1, 5.04, 26.87], [-6.03, 2.36, 37.76], [-6.03, 7.37, 37.01], [-8.09, 1.15, 36.2], [-6.02, 7.38, 34.52], [-8.07, 1.16, 33.64], [-6.02, 2.47, 32.87], [-8.07, 1.15, 31.14], [-5.99, 2.52, 30.36], [-6.03, 0.06, 29.51], [-5.92, 2.54, 27.9], [-6.0, 0.12, 27.05], [-8.12, 1.32, 27.54], [-12.18, 6.11, 37.76], [-12.18, 3.61, 37.01], [-1.93, 4.9, 36.2], [-12.17, 3.63, 34.52], [-1.92, 4.91, 33.64], [-12.18, 6.22, 32.87], [-1.92, 4.9, 31.14], [-12.16, 6.26, 30.36], [-12.17, 3.8, 29.43], [-12.07, 6.29, 27.9], [-12.19, 3.93, 26.91], [-1.93, 5.06, 27.77], [-10.13, 2.36, 37.76], [-10.13, 7.37, 37.01], [-12.19, 1.15, 36.2], [-10.12, 7.38, 34.52], [-12.17, 1.16, 33.64], [-10.13, 2.47, 32.87], [-12.18, 1.15, 31.14], [-10.16, 2.45, 30.3], [-10.1, -0.02, 29.39], [-10.18, 2.59, 27.7], [-10.2, -0.01, 26.9], [-12.08, 1.53, 26.03], [-1.92, 2.36, 37.76], [-1.92, 7.37, 37.01], [-3.98, 1.15, 36.2], [-1.92, 7.38, 34.52], [-3.97, 1.16, 33.64], [-1.92, 2.47, 32.87], [-3.97, 1.15, 31.14], [-1.9, 2.44, 30.3], [-1.93, -0.01, 29.47], [-1.94, 2.46, 27.69], [-1.83, 0.02, 26.99], [-3.91, 1.23, 26.76]], "largest_force_eV_per_A": 0.046}, "notes_on_the_results": {"warnings": ["The joined cell has rearranged, moving an atom of H in AcH₂ by 1.7 Å, and another search could end elsewhere."]}, "run_times": ["structure search with the learned potential PET-MAD and D3 (168 atoms): 386 s on 16 vCPUs (AMD EPYC).", "r²SCAN+rVV10 potentials and edges of a bulk crystal in our DFT code (16 atoms): 19 s on 16 vCPUs (Intel Xeon).", "HSE06 band edges of a bulk crystal in our DFT code (16 atoms): 22 s on 16 vCPUs (Intel Xeon).", "r²SCAN+rVV10 relaxation of a slab in our DFT code, 3 runs (72 to 168 atoms): 107 to 4,326 s each on 16 vCPUs (AMD EPYC).", "r²SCAN+rVV10 single point of a slab in our DFT code (168 atoms): 1,007 s on 60 vCPUs (Intel Xeon).", "r²SCAN+rVV10 relaxation of a slab in our DFT code (96 atoms): 61 s on 16 vCPUs (AMD EPYC).", "r²SCAN+rVV10 single point of a slab in our DFT code (96 atoms): 96 s on 16 vCPUs (AMD EPYC).", "r²SCAN+rVV10 single point of a slab in our DFT code (72 atoms): 195 s on 16 vCPUs (Intel Xeon)."]}